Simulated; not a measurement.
{"formula": "CoNbTe2", "space_group": "P3m1", "property": "orbital make-up of the electronic states", "method": {"name": "r²SCAN+rVV10, with Löwdin's projections of the states", "program": "our DFT code", "known_error": "In our tests on 61 crystals, our DFT code and VASP agreed within 0.05 eV on a centre and 1 point on a share nine times in ten, but another choice of orbitals often changes a share by 10 to 60% of itself, and typically moves a centre by 0.1 eV, or by 0.3 for an early metal's d and 0.7 for a metal's p."}, "notes": ["Our DFT code projects the states on free atoms' orbitals, made orthogonal by Löwdin's method, and our own script averages over energy, so counts and shares are approximate.", "A shell's centre is the mean energy of the middle 80% of its filled states, over all its element's atoms, and its marks are the means around their 10% and 90% points. Its count includes its share of the bonds, so a formally empty shell has one too.", "Energies are from the valence-band top, and states are counted down to −12 eV, or −17 for Nb 4d, Te 5s and Te 5p. A shell may have gaps between its marks, so its centre is a mean and needn't be a level. Weight in a distant band can pull a mark far out, and the centre too.", "The shares of the highest filled and the lowest empty state are means over any states that are degenerate with them. Those within 0.3 eV can differ, since a flatter band nearby can outweigh that state.", "The rest of the states lies in shells that aren't named, such as most elements' outer s, or in no orbital, as between the atoms. Most metals' empty p shells aren't projected on, so their neighbours' counts and shares take in part of that weight.", "These states are calculated without spin–orbit coupling, which would split Te 5p.", "The remaining notes are on the crystal's structure and ground state.", "Without spin–orbit coupling, a narrow gap in r²SCAN+rVV10 of a compound of Sb, Te, Hg or Tl can be too wide as well as too narrow."], "structure": {"cell": {"a": 3.987, "c": 6.887}, "sites": [["Co", "1a", 0, 0, 0], ["Nb", "1b", "1/3", "2/3", 0.1216], ["Te", "1a", 0, 0, 0.3644], ["Te", "1c", "2/3", "1/3", 0.8307]], "relaxed_in": "r²SCAN+rVV10", "starting_structure": "a guess, made by putting other elements into another crystal's structure, and relaxing or resizing it with learned potentials"}, "values": {"filled_shells": {"Co 3d": {"electrons_per_atom": 8.0, "centre_eV": -1.9, "lower_mark_eV": -3.8, "upper_mark_eV": -0.7}, "Nb 4d": {"electrons_per_atom": 4.3, "centre_eV": -2.71, "lower_mark_eV": -6.4, "upper_mark_eV": -0.8}, "Te 5s": {"electrons_per_atom": 1.8, "centre_eV": -11.59, "lower_mark_eV": -12.3, "upper_mark_eV": -7.3}, "Te 5p": {"electrons_per_atom": 4.3, "centre_eV": -3.29, "lower_mark_eV": -5.2, "upper_mark_eV": -1.0}}, "shares_within_0.3_eV_of_the_valence_band_top_percent": {"Co 3d": 39, "Te 5p": 32, "Nb 4d": 25, "Te 5s": 1, "the rest": 3}, "shares_within_0.3_eV_of_the_conduction_band_bottom_percent": {"Nb 4d": 49, "Co 3d": 30, "Te 5p": 16, "Te 5s": 1, "the rest": 3}, "shares_of_the_highest_filled_state_percent": {"Nb 4d": 56, "Te 5p": 24, "Co 3d": 17, "the rest": 3}, "shares_of_the_lowest_empty_state_percent": {"Nb 4d": 48, "Co 3d": 28, "Te 5p": 17, "Te 5s": 3, "the rest": 5}}, "ground_state": {"method": "r²SCAN+rVV10", "program": "our DFT code", "energy_above_hull_meV_per_atom": 0, "magnetic_order": "none"}, "run_times": {"this_property": ["Our DFT code, r²SCAN+rVV10 single point with density of states (4 atoms, 405 k-points, 2,048-point k-mesh for the density of states): 57 s on 4 vCPUs (Intel Xeon)."]}}